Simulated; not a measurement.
{"property": "ideal biaxial strength", "host": "GeTe", "host_structure": "polar rhombohedral", "load": "biaxial tension in (1 0 -1 0)", "series": ["Ideal strengths of polar rhombohedral GeTe", "The ideal strength of polar rhombohedral crystals in biaxial tension in (1 0 -1 0)"], "definition": "The crystal is stretched equally along x and y, in (1 0 -1 0), as in a strained film. It is free along the normal, and its atoms relax. The stress is the mean of xx and yy. The x axis is along [-1 2 -1 0]. The ideal strength is the first peak of the true stress against the engineering strain, along a path that keeps the cell's periodicity and the symmetry that the load leaves. It is an upper bound for a crystal with no defects, and real ones usually fail far below it.", "method": "r²SCAN, PBEsol and RPBE each relaxed the crystal and followed its own path, in VASP 6.6.1 (a patched build), in a cell of 2 atoms with 5,832 k-points and Gaussian smearing of 0.1 eV. All values are from plane waves to 600 eV and the PAW datasets Ge_d_GW and Te (but Te_GW in HSE06). Stresses were corrected for the basis's Pulay stress. An optimiser of ours relaxed whatever the load's symmetry leaves free, until what was left should change the stress by about 1% or 0.02 GPa, though a point, even the peak, can be some 6% high where the crystal is about to give way. The highest point was then nudged, within that symmetry, and relaxed again more tightly. A fall of under 2% or 0.03 GPa isn't counted as a peak. The peak is the highest calculated point, so its strain can be off by half a step, and its stress can be about 2% low. HSE06 is a single point at r²SCAN's peak, on 125 k-points. Its stress is the slope of its energy along that path, with r²SCAN's change to the finer mesh added, so it only estimates its own peak. The runs had no spin, and at the highest stress a start from parallel moments found no lower state. r²SCAN's path was tested near its highest stress, and further back if it was unstable there. The test took the phonons by finite displacements (Phonopy), at the 16 wavevectors of a supercell of 32 atoms with 36 k-points, and long waves in every direction from the elastic constants under that stress. It misses instabilities at other wavevectors, and any that has healed by that strain. Wavevectors are in the conventional cell's reciprocal vectors. Gaps are those on the k-mesh. There is no spin–orbit coupling, zero-point motion or temperature.", "known_errors": "Values of this sort haven't been checked against measurements. In a sample of cases, a finer k-mesh with less smearing moved most peaks by under 1%, but several metals' by up to 7%. Where a curve pauses, the mesh can also decide whether that pause counts as the first peak, and so change the value severalfold. Single points in a second code, our DFT code, on the same structures gave most peak stresses within 2%, and all over 1 GPa within 6%. Where PBEsol's peak was estimated in the same way as HSE06's, as a test, it missed that functional's own by 1% at the median, but by over 10% in a few cases.", "doubts": ["Some of these results are doubtful; see the notes after them."], "peak_stress_GPa": {"r2SCAN": 3.8, "PBEsol": 4.83, "RPBE": 2.71, "HSE06": 3.77}, "agreement": "The methods span 2.12 GPa, or 56% of their mean size.", "strain_at_the_peak_percent": {"r2SCAN": 18.0, "PBEsol": 16.0, "RPBE": 14.0}, "how_the_path_ends": {"r2SCAN, PBEsol and RPBE": "The stress passes through a smooth peak."}, "earlier_instability": "In r²SCAN the path becomes unstable at about 4.2% strain and 1.95 GPa, which is 51% of its highest stress, by a long elastic wave that runs along about (0, -0.9, 0.4) in x, y and z and moves the atoms along (1, 0, 0). Beyond that the crystal would leave this path. It may fail there, or turn into a less symmetric form that carries more, which wasn't followed.", "peak_stress_over_modulus_under_this_load_r2SCAN": 0.065, "unstrained_crystal": {"space_group": "R3m (160)", "conventional_cell_to_which_the_indices_refer": {"r2SCAN": {"a_ang": 4.19, "c_ang": 11.051, "gamma": 120.0}, "PBEsol": {"a_ang": 4.164, "c_ang": 10.444, "gamma": 120.0}, "RPBE": {"a_ang": 4.261, "c_ang": 11.35, "gamma": 120.0}}, "modulus_under_this_load_from_the_elastic_constants_r2SCAN_GPa": 58, "the_same_from_a_parabola_through_the_path's_first_three_points_r2SCAN_GPa": 62, "structure_r2SCAN": {"cell_ang": [[0.0, 3.684, 2.419], [2.095, 3.684, -1.209], [-2.095, 3.684, -1.209]], "atoms_ang": ["Ge 0.000 2.564 0.000", "Te 0.000 8.487 0.000"]}}, "path_r2SCAN": {"columns": ["strain_percent", "stress_GPa", "energy_meV_per_atom", "volume_change_percent", "strain_along_z_percent", "the_Ge–Te_bond_that_stretches_most_ang", "gap_eV"], "rows": ["0.0 | 0.0 | 0.0 | 0.0 | 0.0 | 3.297 | 0.59", "0.8 | 0.47 | 0.7 | 1.1 | -0.5 | 3.331 | 0.52", "2.0 | 1.07 | 4.0 | 2.8 | -1.2 | 3.379 | 0.41", "4.0 | 1.88 | 14.7 | 5.7 | -2.3 | 3.459 | 0.26", "6.0 | 2.52 | 30.7 | 8.4 | -3.5 | 3.528 | 0.14", "8.0 | 2.97 | 50.5 | 11.1 | -4.8 | 3.597 | 0.0", "10.0 | 3.31 | 73.3 | 13.6 | -6.1 | 3.666 | 0.0", "12.0 | 3.54 | 98.1 | 16.0 | -7.5 | 3.735 | 0.0", "14.0 | 3.68 | 124.4 | 18.3 | -9.0 | 3.805 | 0.0", "16.0 | 3.78 | 151.5 | 20.6 | -10.4 | 3.878 | 0.0", "18.0 | 3.8 | 179.2 | 22.8 | -11.8 | 3.956 | 0.0", "20.0 | 3.73 | 206.7 | 24.8 | -13.3 | 4.034 | 0.0", "22.0 | 3.65 | 233.5 | 26.8 | -14.8 | 4.123 | 0.0"]}, "tests_of_stability_r2SCAN": {"columns": ["strain_percent", "lowest_phonon", "stiffness_of_the_softest_long_wave_GPa"], "rows": ["4.0 | 1.26 THz at q = (0, 0.25, -1) | 0.3", "6.0 | 1.21 THz at q = (0, 0.25, -1) | -2.4", "8.0 | 1.11 THz at q = (0, 0.25, -1) | -6.4", "14.0 | 0.48 THz at q = (0.5, -0.5, 1) | -12.7"]}, "path_PBEsol_strain_percent_and_stress_GPa": "0.0 0.0; 0.8 0.66; 2.0 1.5; 4.0 2.66; 6.0 3.49; 8.0 4.07; 10.0 4.43; 12.0 4.62; 14.0 4.76; 16.0 4.83; 18.0 4.79; 20.0 4.63", "path_RPBE_strain_percent_and_stress_GPa": "0.0 0.0; 0.8 0.37; 2.0 0.83; 4.0 1.46; 6.0 1.93; 8.0 2.28; 10.0 2.51; 12.0 2.65; 14.0 2.71; 16.0 2.7; 18.0 2.64", "at_the_highest_stress_r2SCAN": {"space_group": "Cm (8)", "stresses_xx_yy_zz_yz_xz_xy_GPa_tension_positive": [6.24, 1.35, 0.01, 0.0, 0.0, 0.0], "bonds_in_the_cell_with_their_lengths_unstrained_and_here_ang": ["1 Ge–Te: 3.30 to 3.96", "2 Ge–Te: 3.30 to 3.92", "2 Ge–Te: 2.82 to 2.94", "1 Ge–Te: 2.82 to 2.70"], "structure": {"cell_ang": [[0.0, 4.027, 2.133], [2.472, 4.506, -1.066], [-2.472, 4.506, -1.066]], "atoms_ang": ["Ge 0.000 2.841 0.001", "Te 0.000 10.199 -0.001"]}}, "gaps_there_on_HSE06's_mesh_eV": {"HSE06": 0.23, "r2SCAN": 0.0}, "notes_on_the_results": {"doubts": ["HSE06's estimate is rough, since on its coarser k-mesh the same estimate of r²SCAN's own stress is 9% off."]}, "run_times": ["r²SCAN relaxation of the crystal, in VASP (2 atoms): 570 s on 16 vCPUs (AMD EPYC).", "r²SCAN relaxations along the path, in VASP, 5 runs (2 atoms): 1,344 to 1,715 s each on 16 vCPUs (AMD EPYC, Intel Xeon).", "r²SCAN single point at the peak, and a trial of moments, in VASP (2 atoms): 1,729 s on 16 vCPUs (AMD EPYC).", "HSE06 single point at the peak, in VASP (2 atoms): 398 s on 32 vCPUs (AMD EPYC).", "r²SCAN single point at the peak, in VASP (2 atoms): 25 s on 16 vCPUs (AMD EPYC).", "r²SCAN phonons and stiffness of the unstrained crystal, in VASP (32 atoms): 3,924 s on 32 vCPUs (AMD EPYC).", "r²SCAN phonons and stiffness of the strained crystal, in VASP, 4 runs (32 atoms): 4,280 to 7,337 s each on 32 vCPUs (AMD EPYC, Intel Xeon).", "PBEsol relaxation of the crystal, in VASP (2 atoms): 159 s on 16 vCPUs (AMD EPYC).", "PBEsol relaxations along the path, in VASP, 2 runs (2 atoms): 489 to 1,270 s each on 16 vCPUs (AMD EPYC).", "RPBE relaxation of the crystal, in VASP (2 atoms): 196 s on 16 vCPUs (AMD EPYC).", "RPBE relaxations along the path, in VASP, 2 runs (2 atoms): 756 to 1,374 s each on 16 vCPUs (AMD EPYC)."]}